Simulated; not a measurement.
{"formula": "Fr3ScO3", "space_group": "C2/m", "property": "relaxed structure and formation energy", "method": {"name": "r²SCAN+rVV10", "program": "dft", "known_error": "On compounds with a large volume per atom in our tests, it missed measured formation enthalpies by 0.06 eV per atom and volumes by 1.7% on average."}, "notes": ["A learned potential took the relaxation's first steps, and DFT finished it. No distortion of lower symmetry was looked for, except any that an order of spins or orbitals brings, so the crystal may be unstable against one.", "The values with spin–orbit coupling rest on a further run, with no atom moved. All the others leave it out.", "The hull is built from a list of measured and predicted phases of these elements, in the same method. Most of those were relaxed by a learned potential and then loosely by DFT, which in a few left the potential's cell as it was.", "A label such as Fr1 counts that element's sites, in the structure's order.", "Nearly all the compounds of Fr from which the hull is built are copies of like elements' compounds, so a missing competing phase is likelier than usual.", "Francium has no stable isotope, so this crystal is radioactive.", "The gap in r²SCAN+rVV10 is typically 20 to 30% too narrow, by our tests."], "structure": {"cell": {"a": 7.865, "b": 12.554, "c": 7.579, "beta": 103.87}, "sites": [["Fr", "4g", 0, 0.209, 0], ["Fr", "4h", 0, 0.263, 0.5], ["Fr", "4i", 0.3628, 0, 0.1583], ["Sc", "4i", 0.1596, 0, 0.6519], ["O", "4i", 0.1034, 0, 0.3748], ["O", "8j", 0.2218, 0.3714, 0.2318]], "relaxed_in": "r²SCAN+rVV10", "before_relaxation": {"source": "a guess, made by putting other elements into another crystal's structure, with its cell estimated from like compounds, by learned potentials and a fit to DFT's volumes", "space_group": "C2/m", "cell": {"a": 7.946, "b": 12.687, "c": 7.615, "beta": 102.92}, "sites": [["Fr", "4g", 0, 0.2068, 0], ["Fr", "4h", 0, 0.2652, 0.5], ["Fr", "4i", 0.3622, 0, 0.1539], ["Sc", "4i", 0.1615, 0, 0.6511], ["O", "4i", 0.1043, 0, 0.3695], ["O", "8j", 0.2191, 0.3702, 0.232]]}}, "values": {"formation_energy_eV_per_atom": -2.173, "energy_above_hull_meV_per_atom": 6, "band_gap_eV": 2.8, "gap_is_direct": true, "least_direct_gap_eV": 2.8, "density_g_per_cm3": 6.97, "volume_Å3_per_atom": 25.95, "magnetic_order": "none", "formation_energy_with_spin_orbit_eV_per_atom": -2.18, "band_gap_with_spin_orbit_eV": 2.79, "least_direct_gap_with_spin_orbit_eV": 2.79, "dimensions_of_bonding": 3, "is_polar": false, "nearest_neighbours_Å": {"Sc–O": 1.96, "Fr–O": 2.91}, "neighbours": {"Fr1": "6 O (2 at 2.97, 2 at 3.28 and 2 at 3.81 Å)", "Fr2": "6 O (2 at 3.10, 2 at 3.28 and 2 at 3.58 Å) [2 more O at 4.25 Å]", "Fr3": "5 O (1 at 2.91, 2 at 3.18 and 2 at 3.29 Å)", "Sc": "4 O (2 at 1.96, 1 at 2.03 and 1 at 2.04 Å) [ScO₄, with angles of 86, 111, 114 and 115°]", "O1": "2 Sc at 2.03 and 2.04 Å (94° apart) and 5 Fr (1 at 2.91, 2 at 3.58 and 2 at 3.81 Å)", "O2": "1 Sc at 1.96 Å and 6 Fr at 2.97 to 3.29 Å"}, "shortest_distances_of_other_pairs_Å": {"Sc–Sc": 2.97, "Fr–Fr": 3.59, "Fr–Sc": 3.62}, "lowest_mixture_of_other_formulas": [{"formula": "FrScO2", "space_group": "Pna2_1", "share_of_atoms": 0.571, "formation_energy_eV_per_atom": -2.924, "structure_is_by_analogy": true}, {"formula": "Fr2O", "space_group": "R-3m", "share_of_atoms": 0.429, "formation_energy_eV_per_atom": -1.147, "structure_is_by_analogy": true}], "energy_above_that_mixture_meV_per_atom": -11}, "notes_on_the_results": {"notes": ["Through its 4 O, Sc shares an edge with 1 Sc. That count leaves out Fr.", "The formation energy is relative to bcc Fr (a calculated form, as the solid has never been made), hcp Sc (ferromagnetic in r²SCAN+rVV10, unlike the real metal; the moments lower that metal by about 40 meV per Sc atom) and O₂ molecules.", "The crystal lies 6 meV per atom above another structure of this formula, one built by analogy with a form of Cs₃ScO₃, in space group P2_1/c. That structure has a formation energy of −2.179 eV per atom and 25.8 Å³ per atom, and is listed with 28 atoms in its primitive cell. On its own mesh of k-points, that structure's gap is 2.7 eV in r²SCAN+rVV10.", "The relaxed crystal is itself among the listed phases, one built by analogy with a form of Cs₃ScO₃.", "No moments survive from a start with parallel spins.", "The band gap is direct, at Γ."]}, "run_times": {"relaxation_and_ground_state": ["The learned potential PET-MAD, first guess at the structure, which DFT may not use (14 atoms): 15 s on 4 vCPUs (Intel Xeon).", "r²SCAN+rVV10 single point, 2 runs (14 atoms): 23 s (16 k-points) and 61 s (3×3×3 k-mesh, spin-polarised) on 4 vCPUs (Intel Xeon).", "r²SCAN+rVV10 single point (14 atoms, 5×5×5 k-mesh): 21 s on 16 vCPUs (Intel Xeon).", "r²SCAN+rVV10 relaxation (14 atoms, 3×3×3 k-mesh, 7 steps): 53 s on 16 vCPUs (Intel Xeon).", "r²SCAN+rVV10 single point with band energies (14 atoms, 3×3×3 k-mesh, bands at 72 k-points): 19 s on 16 vCPUs (Intel Xeon).", "r²SCAN+rVV10 single point with band energies, 2 runs (14 atoms, 3×3×3 k-mesh): 28 s (bands at 15 k-points) and 62 s (bands at 13 k-points) on 4 vCPUs (Intel Xeon).", "r²SCAN+rVV10+SOC single point with band energies (14 atoms, 16 k-points, bands at 9 k-points): 72 s on 16 vCPUs (Intel Xeon).", "Together these used 57 vCPU-minutes."]}}